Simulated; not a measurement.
{"title": "Ordered monolayers of R–SH (R = octadecyl) on bare α-Al₂O₃(1-102)", "method": "Plane-wave PAW DFT in VASP 6.6.1, at 0 K with no vibrations. rev-vdW-DF2 relaxed the structures, and r²SCAN+rVV10, optB88-vdW and BEEF-vdW are single points on those. The three vdW-DFs use VASP's recommended PAW datasets at 500 eV, and r²SCAN+rVV10 harder ones at 600 eV. The single points have real-space projectors, a dipole correction and on a metal a finer mesh of k-points than the relaxations. Smearing is Gaussian, of 0.15 eV on a metal and otherwise 0.03, and energies are extrapolated to none. At each density, rigid molecules with extended chains were packed from random starts, the learned potential PET-MAD-S with D3 relaxed and varied the best of those, and DFT relaxed the lowest few. The free molecule is the lowest of up to four conformers, with its chain extended. A second search on the potential began from the lowest arrangements of the heads and their protons that it had found with ethyl tails.", "known_errors": "This kind of calculation missed our marks against measured monolayers, each of which was compared at its measured density, or else at the one with the lowest energy per molecule. For 33 layers the change of work function was off by 0.5 to 0.6 eV (69 to 87%, by the functional), mostly too negative, which is about as poor as guessing one value. Only 8 of those were measured from a clean face, and there rev-vdW-DF2 was off by 0.4 eV (56%). The tilts of 22 were off by 23° (109%), mostly too large. The thicknesses of 13 were off by 18%, and the densities of 18 by 19%, both mostly too small. The energies are unchecked. A second, harder search of 55 random layers found a packing over 0.1 eV lower for 3 of them, by up to 0.3 eV (16%). It moved their changes of work function, which depend strongly on the packing, by about 0.14 eV (12%) on average, and by up to 1.6 eV. Finer k-points moved 16 layers' energies by at most 0.02 eV (0.3% on average). The layer is a perfect crystal with at most three molecules in its cell, on a flat face. So small a cell can space the heads unevenly, which overstates a layer's crowding. A real layer has disordered chains, domains and pinholes, and may rebuild the face, as thiolates do on Cu, Ag and Au by binding adatoms. The search started from the stated form of the head, with acidic protons free to move, so another form may be lower. No barrier to forming the layer, or to its falling apart, was calculated. The energies leave out the entropy that a gas loses on binding, and any solvent, so they don't by themselves say which density forms. ", "face": {"name": "bare α-Al₂O₃(1-102)", "made": "The slab was cut from the bulk crystal, with 3 layers of five planes, of which the lowest is held. Its back is bare and relaxed. It keeps the lattice constants of r²SCAN+rVV10, and was relaxed again in each layer's own cell."}, "molecule": {"formula": "C₁₈H₃₈S", "smiles": "SCCCCCCCCCCCCCCCCCC", "R": "octadecyl"}, "equation": "R–SH → RS* + H*", "notation": "* marks what is on the face, and a negative energy is downhill from the clean face and the gas. The H* is on one of the face's anions. A tilt is from the face's normal, and the thickness runs from the clean face's highest atom to each molecule's highest, both other than H, and is averaged over the cell's molecules. The change of work function is that of the vacuum level over the face, against that under the slab. It leaves out band bending.", "layers": [{"molecules_per_nm²": 4.11, "area_per_molecule_Å²": 24.3, "molecules_in_the_cell": 1, "k_points": "4×3", "energy_of_the_equation_per_molecule_eV": {"rev-vdW-DF2": -2.96, "r²SCAN+rVV10": -3.14, "optB88-vdW": -3.63, "BEEF-vdW": -2.1}, "energy_per_area_in_rev-vdW-DF2_eV_per_nm²": -12.2, "change_of_work_function_eV": {"rev-vdW-DF2": 0.22, "r²SCAN+rVV10": 0.31, "optB88-vdW": 0.23, "BEEF-vdW": 0.32}, "tilt_of_each_tail_degrees": [47], "thickness_Å": 17.7, "gauche_bonds_within_the_cell's_tails": 0, "each_molecule's_bonds_to_the_face_Å": ["S–Al 2.31"], "packings_relaxed_with_the_potential": 207, "DFT's_other_packings_above_it_eV_per_molecule": [0.05, 0.11]}, {"molecules_per_nm²": 2.74, "area_per_molecule_Å²": 36.5, "molecules_in_the_cell": 2, "k_points": "2×3", "energy_of_the_equation_per_molecule_eV": {"rev-vdW-DF2": -2.78, "r²SCAN+rVV10": -2.9, "optB88-vdW": -3.41, "BEEF-vdW": -2.14}, "energy_per_area_in_rev-vdW-DF2_eV_per_nm²": -7.6, "change_of_work_function_eV": {"rev-vdW-DF2": 0.13, "r²SCAN+rVV10": 0.2, "optB88-vdW": 0.14, "BEEF-vdW": 0.2}, "tilt_of_each_tail_degrees": [61, 60], "thickness_Å": 13.1, "gauche_bonds_within_the_cell's_tails": 1, "each_molecule's_bonds_to_the_face_Å": ["S–Al 2.35", "S–Al 2.31"], "packings_relaxed_with_the_potential": 477, "DFT's_other_packings_above_it_eV_per_molecule": [0.0]}], "between_the_densities": {"molecules_per_nm²_with_the_lowest_energy_per_molecule": {"rev-vdW-DF2": 4.11, "r²SCAN+rVV10": 4.11, "optB88-vdW": 4.11, "BEEF-vdW": 2.74}, "one_density_is_within_0.05_eV_of_the_lowest_in_every_method": true, "energy_of_each_added_molecule_eV": {"from 2.74 to 4.11 per nm²": {"rev-vdW-DF2": -3.3, "r²SCAN+rVV10": -3.6, "optB88-vdW": -4.1, "BEEF-vdW": -2.0}}, "note": "An added molecule's energy is a small difference between two layers, which magnifies their errors several times."}, "structure_of_one_layer": {"molecules_per_nm²": 4.11, "cell_Å": [[4.185, -2.254, 0.0], [2.429, 4.509, 0.0], [0.0, 0.0, 54.0]], "atoms_Å": ["O 1.94 0.21 1.00 held", "O 2.41 2.87 1.00 held", "Al 1.07 1.70 1.41 held", "Al 4.14 2.96 1.41 held", "O 4.37 1.15 1.92 held", "O 3.61 -1.35 1.92 held", "Al 2.88 0.31 2.69 held", "Al 6.16 1.46 2.69 held", "O 1.77 1.75 3.13 held", "O 3.79 3.58 3.13 held", "O 5.49 1.72 4.43", "O 3.48 -0.10 4.43", "Al 4.41 3.18 4.82", "Al 5.29 -0.20 4.82", "O 1.23 0.34 5.53", "O 2.91 2.35 5.54", "Al 2.17 4.02 6.26", "Al 3.03 0.64 6.24", "O 2.84 -1.29 6.61", "O 4.85 0.54 6.63", "O 2.33 0.90 7.95", "O 2.76 3.62 7.96", "Al 5.46 0.14 8.37", "Al 2.13 -1.03 8.31", "O 4.69 1.81 9.11", "O 3.94 -0.69 9.14", "Al 3.13 1.00 9.65", "Al 2.27 4.28 9.95", "O 2.18 2.43 10.08", "O 1.72 -0.20 10.15", "S 3.36 -1.82 12.05", "C 2.12 -3.06 12.58", "C 1.30 -2.52 13.75", "C 0.23 -3.49 14.25", "C -0.54 -2.94 15.45", "C -1.60 -3.91 15.98", "C -2.36 -3.37 17.18", "C -3.41 -4.34 17.73", "C -4.17 -3.79 18.93", "C -5.22 -4.76 19.48", "C -5.98 -4.22 20.69", "C -7.03 -5.19 21.23", "C -7.78 -4.65 22.44", "C -8.83 -5.61 23.00", "C -9.58 -5.07 24.21", "C -10.63 -6.04 24.76", "C -11.37 -5.52 25.99", "C -12.42 -6.49 26.52", "C -13.14 -5.99 27.76", "H 1.42 -3.28 11.74", "H 2.62 -4.01 12.82", "H 0.83 -1.56 13.45", "H 1.99 -2.27 14.57", "H 0.71 -4.46 14.52", "H -0.48 -3.73 13.43", "H -1.02 -1.98 15.18", "H 0.17 -2.70 16.26", "H -2.31 -4.15 15.16", "H -1.12 -4.87 16.25", "H -1.64 -3.12 17.99", "H -2.85 -2.41 16.91", "H -2.92 -5.29 18.00", "H -4.13 -4.59 16.92", "H -3.45 -3.54 19.74", "H -4.66 -2.84 18.66", "H -4.73 -5.72 19.75", "H -5.94 -5.01 18.67", "H -5.26 -3.97 21.49", "H -6.47 -3.26 20.42", "H -7.75 -5.44 20.43", "H -6.54 -6.15 21.50", "H -7.06 -4.39 23.24", "H -8.27 -3.69 22.18", "H -8.34 -6.57 23.26", "H -9.56 -5.86 22.20", "H -10.06 -4.11 23.95", "H -8.85 -4.83 25.01", "H -11.36 -6.27 23.96", "H -10.14 -7.01 25.00", "H -10.64 -5.30 26.79", "H -11.85 -4.55 25.75", "H -11.94 -7.47 26.73", "H -13.16 -6.70 25.72", "H -13.91 -6.69 28.11", "H -13.63 -5.02 27.57", "H -12.43 -5.83 28.59", "H 2.08 -0.78 10.93"]}, "run_times": ["rev-vdW-DF2 relaxation of a molecule in VASP, with the learned potential PET-MAD-S choosing the steps, 2 runs (57 atoms): 484 to 577 s each on 32 vCPUs (AMD EPYC).", "single points of a molecule in VASP, in rev-vdW-DF2, optB88-vdW, BEEF-vdW (57 atoms): 556 s on 32 vCPUs (AMD EPYC).", "single points of a molecule in VASP, in r²SCAN+rVV10 (57 atoms): 564 s on 32 vCPUs (AMD EPYC).", "search over packings with the learned potential PET-MAD-S and D3, 6 runs (39 to 87 atoms): 165 to 853 s each on 16 vCPUs (AMD EPYC, Intel Xeon).", "rev-vdW-DF2 relaxation in VASP, with the learned potential PET-MAD-S choosing the steps, 7 runs (87 to 204 atoms): 390 to 1,620 s each on 32 vCPUs (AMD EPYC, Intel Xeon).", "rev-vdW-DF2 relaxation in VASP, with the learned potential PET-MAD-S choosing the steps, 2 runs (30 atoms): 412 to 643 s each on 16 vCPUs (AMD EPYC).", "single points in VASP, in rev-vdW-DF2, optB88-vdW, BEEF-vdW, 3 runs (87 to 204 atoms): 397 to 1,325 s each on 32 vCPUs (Intel Xeon).", "single points in VASP, in r²SCAN+rVV10, 4 runs (30 to 204 atoms): 290 to 2,719 s each on 32 vCPUs (AMD EPYC, Intel Xeon).", "single points in VASP, in rev-vdW-DF2, with spin, 2 runs (87 to 204 atoms): 359 to 1,156 s each on 32 vCPUs (AMD EPYC, Intel Xeon).", "single points in VASP, in rev-vdW-DF2, optB88-vdW, BEEF-vdW (30 atoms): 528 s on 16 vCPUs (AMD EPYC).", "search over packings with the learned potential PET-MAD-S and D3, 6 runs (108 to 204 atoms): 606 to 2,164 s each on 32 vCPUs (AMD EPYC)."]}